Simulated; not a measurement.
{"formula": "Ba4Cu3ScO9", "space_group": "Pm-3n", "property": "plasma frequency and Fermi velocity", "method": {"name": "r²SCAN", "program": "The DFT code and BoltzTraP2 26.3.1", "known_error": "In our tests on 28 metals, its plasma frequencies missed the measured ones by 13% in the median and were mostly too high, most of all in the magnets Fe and FeSn, at 1.7 and 2.6 times the measured."}, "notes": ["BoltzTraP2 interpolated the bands from 60 irreducible k-points. The sums over the Fermi surface are at 300 K, without spin–orbit coupling. The plasma frequency is Drude's, unscreened. All electrons are taken to have one mean free path λ, which isn't calculated. Correlations that make electrons heavier are left out."], "caution": "The crystal's structure or ground state is in some doubt; see the notes after the results.", "values": {"plasma_frequency_eV": 2.71, "rms_fermi_velocity_1e5_m_per_s": 6.48, "resistivity_times_mean_free_path_1e-16_ohm_m2": 43.5}, "structure": {"cell": {"a": 7.938}, "sites": [["Ba", "8e", 0.25, 0.25, 0.25], ["Cu", "6b", 0, 0.5, 0.5], ["Sc", "2a", 0, 0, 0], ["O", "6c", 0.25, 0, 0.5], ["O", "12f", 0.2665, 0, 0]], "relaxed_in": "r²SCAN", "starting_structure": "a guess, made by putting other elements into another crystal's structure, and relaxing or resizing it with learned potentials"}, "ground_state": {"method": "r²SCAN", "program": "dft", "energy_above_hull_meV_per_atom": 0, "magnetic_order": "none"}, "notes_on_the_results": {"notes": ["On their own k-mesh, these sums have 0.098 states per eV and atom at the Fermi level.", "The remaining notes are on the crystal's structure and ground state.", "By the formula's charges, there are holes on its Cu or its anions, which r²SCAN may spread too far. So the real crystal may have moments or a gap, as most other salts with such holes do in our calculations."]}, "run_times": {"this_property": ["r²SCAN single point with band energies, 5 runs (34 atoms, 5×5×5 k-mesh): from 14 s (bands at 19 k-points) to 71 s (bands at 320 k-points) on 16 vCPUs (AMD EPYC), summing to 3.1 min.", "BoltzTraP2, band interpolation and Boltzmann transport, 3 runs (34 atoms, 4 bands): from 4 s (60 irreducible k-points) to 5 s (28 irreducible k-points) on 4 vCPUs (AMD EPYC), summing to 14 s.", "Together these used 50 vCPU-minutes."]}}